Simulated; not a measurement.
{"series": "Pairs of Y on a site of La with a defect on a site of La in hexagonal La2O3, at the charge 0", "what_changes": "the partner", "about": "These values are gathered from the members' own records, and the series may have further members that aren't given here. A pair of members is compared in the methods that have both. The methods disagree on it if two put it in opposite orders, each by more than any stated margin, and it's otherwise too close to tell if one is within that margin. Signs are counted likewise. A percentage is null where the mean size is within the margin. Agreement between methods doesn't show that they're right.", "quantities": [{"quantity": "the relaxation volume, in Å³", "methods_and_checks": ["Plane-wave PAW DFT, from supercells' stresses, with each method on its own lattice. Against measurements, and as a share of their mean size, HSE06 missed the volumes of 12 dopants in Si, Ge, GaAs and diamond by 20% on average, the pressure shifts of 16 levels in Si, Ge, GaAs and InP by 19%, and the traceless dipoles of 6 defects in Si and diamond by 26%, with every clear sign right. Most of those levels' shifts are largely the band's own. No other host was checked, and so no oxide or nitride."], "members": [{"member": "Hf on a site of La", "HSE06": -3.6, "DD-r²SCAN": -5.9, "r²SCAN": -5.9}, {"member": "Y on a site of La", "HSE06": -13.8, "DD-r²SCAN": -14.3, "r²SCAN": -14.2}], "agreement": {"margin": 0.7, "all methods": {"on_each_member's_sign": {"agree": 2, "disagree": 0}, "on_each_pair's_order": {"agree": 1, "disagree": 0}}, "DD-r²SCAN against HSE06": {"on_each_member's_sign": {"agree": 2, "disagree": 0}, "on_each_pair's_order": {"agree": 1, "disagree": 0}, "mean_difference": -1.4, "mean_absolute_difference_as_percent_of_the_mean_size": 16.1, "mean_absolute_difference_in_changes_between_members_as_percent_of_their_mean_size": 17.6}, "r²SCAN against HSE06": {"on_each_member's_sign": {"agree": 2, "disagree": 0}, "on_each_pair's_order": {"agree": 1, "disagree": 0}, "mean_difference": -1.35, "mean_absolute_difference_as_percent_of_the_mean_size": 15.5, "mean_absolute_difference_in_changes_between_members_as_percent_of_their_mean_size": 18.6}}}]}